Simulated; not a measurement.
{"material": "P4mm PbTiO₃(100) on R-3 YI₃(0001)", "family": "junctions of semiconductors and insulators", "design": {"substrate": "YI3", "film": "PbTiO3", "fit": 1}, "method": "One abrupt interface between two stoichiometric slabs in vacuum, at 0 K, with the film strained to the substrate. Indices are on the axes of each space group's standard setting. Each crystal was relaxed beforehand in r²SCAN+rVV10 in VASP. The learned potential PET-MAD ranked its faces and endings, and with D3 chose the arrangement, and but for magnetic metals and some other magnets set the film's thinning and inner displacements and each slab's far face, which DFT holds as they are. r²SCAN+rVV10 in our DFT code (PAW, 480 eV, dipole correction) relaxed up to 6 Å on each side of the interface, and the same atoms of each slab alone, for up to three pairs of endings. The values are those of the pair with the highest work of separation less the cost of its two cuts, which is the potential's less what the bare slabs gain in DFT. Band edges are those of the unstrained bulk crystals in HSE06, plus any spin–orbit shift from r²SCAN in VASP, lined up by the atoms' potentials in each slab's middle, and followed to the interface along any field there.", "check_against_measurements": {"summary": "The valence offsets were compared with published measurements on 103 pairs, whatever face was measured, and the conduction offsets on 40, many of them derived from measured gaps. They were 0.91 and 0.93 eV off (root mean square). Half of the valence offsets were within 0.38 eV, but 19 missed by over 1 eV, and the worst by 3.9 eV. Sorted afterwards, those with a face that is said to be made neutral by a partly filled plane, or with a warning of a field, did no better than predicting no change, and those with a gap of over 6 eV were about 1.2 eV off. The work and the dipole are unchecked. About a fifth of the library was added after this comparison: most of its magnets, ordered alloys and semimetals, every crystal of over 24 atoms, and those with Pr, Nd or a noble gas.", "properties": {"valence offset": {"bar": "missed, with a mean error in a change of 0.92 eV, against a bar of 0.35 and 1.76 for predicting no change", "least_change_taken_as_resolved": "0.95 eV"}, "conduction offset": {"bar": "missed, with a mean error in a change of 0.70 eV, against a bar of 0.35 and 1.42 for predicting no change", "least_change_taken_as_resolved": "0.95 eV"}}}, "known_limit": "Our DFT code often warns that a k-mesh, which is shifted off Γ, lacks the crystal's symmetry. For 107 bulk crystals with that warning, the HSE06 gaps were within 0.1 eV of VASP's. Its effect on the slabs is untested.", "warnings": ["Nothing tests how far the two crystals would react in time, or whether this interface could be grown. Other faces, endings or oxygen contents can give very different values."], "substrate": {"formula": "YI3", "space_group": "R-3", "lattice_lengths_A": [7.508, 7.508, 20.867], "face": "(0001)", "cells_in_the_ending": 1, "outer_planes_before_relaxing": "I₃, Y₂ at 1.8 Å", "on_the_relaxed_bare_face": "each element's outermost atom lies at a depth of 0.0 Å for I and 1.7 Å for Y", "hse06_gap_eV": 3.38, "r2scan_rvv10_gap_without_spin_orbit_coupling_eV": 3.11, "spin_orbit_coupling_included": true, "bare_ionisation_energy_eV": 6.67, "bare_electron_affinity_eV": 3.29}, "film": {"formula": "PbTiO3", "space_group": "P4mm", "lattice_lengths_A": [3.895, 3.895, 4.133], "face": "(100)", "cells_in_the_ending": 1, "outer_planes_before_relaxing": "TiO₂, PbO at 1.9 Å", "on_the_relaxed_bare_face": "each element's outermost atom lies at a depth of 0.0 Å for O, 0.3 Å for Ti and 2.0 Å for Pb", "note": "The lattice lengths are the unstrained crystal's, and the bare levels the strained film's.", "hse06_gap_eV": 2.86, "r2scan_rvv10_gap_without_spin_orbit_coupling_eV": 2.0, "spin_orbit_coupling_included": true, "bare_ionisation_energy_eV": 6.2, "bare_electron_affinity_eV": 3.34}, "fit": "6 cells of PbTiO₃(100) on 2 of YI₃(0001), with [010] along [1-210], in 97.6 Å² and 198 atoms; the film is strained by +4.9% and −3.6% in the plane and +0.6% along its normal", "values": {"valence_offset_eV": 0.99, "conduction_offset_eV": 0.47, "work_of_separation_J_per_m2": 0.3, "shortest_distance_across_A": 3.3, "interface_dipole_eV": 0.53, "alignment": "staggered (type II), with the lower conduction edge in YI₃ and the higher valence edge in PbTiO₃"}, "standard_errors": {"work_of_separation_J_per_m2": 0.03, "valence_offset_eV": 0.28, "conduction_offset_eV": 0.28, "interface_dipole_eV": 0.26, "shortest_distance_across_A": 0.11}, "definitions": {"valence_offset_eV": "The film's valence edge less the substrate's.", "conduction_offset_eV": "The film's conduction edge less the substrate's.", "work_of_separation_J_per_m2": "The energy to part the interface into two relaxed slabs, with the film still strained.", "shortest_distance_across_A": "The shortest distance between an atom of the substrate and one of the film.", "interface_dipole_eV": "How far joining raises the film's levels against the substrate's, from where a common vacuum level puts them.", "standard_errors": "Rough allowances for tied endings, a field in a slab, charge in r²SCAN's bands or a semimetal's gap on the k-mesh. They aren't statistical, and leave out the method's own error."}, "search": ["the learned potential PET-MAD, with D3's dispersion, relaxed 32 placings of 2 pairs of endings, and has a work of separation of 0.30 J/m² for this one", "YI₃ ends, before relaxing and in one cell of its face, in I₃, Y₂ at 1.8 Å", "PbTiO₃ ends, before relaxing and in one cell of its face, in TiO₂, PbO at 1.9 Å"], "other_endings": ["in the same DFT with PbTiO₃ ending in PbO, TiO₂ at 1.9 Å, which ranks 0.06 J/m² behind: valence offset +1.55 eV, conduction offset +1.03 eV, dipole +0.01 eV and work of separation 0.25 J/m², with a bare ionisation energy of 5.13 eV for PbTiO₃ and O–I nearest across (its joined cell's furthest atom, of Pb, moved 0.18 Å)", "another pair of endings ties with the first, in this ranking or in the potential's alone, so its values could have come first"], "bonding": "shortest distance across 3.30 Å (Ti–I, the film's atom first); contacts within 1.17 times their covalent radii and 0.7 Å of both atoms' shortest: Ti–I 6.1 per nm² at 3.30–3.46 Å", "structure": {"cell_A": [[7.508, 0.0, 0.0], [0.0, 13.004, 0.0], [0.0, 0.0, 51.2]], "symbols": "I I I Y Y I I I I I I Y Y I I I I I I Y Y I I I I I I Y Y I I I I I I Y Y I I I I I I Y Y I I I Pb O Ti O O Pb O Ti O O Pb O Ti O O Pb O Ti O O Pb O Ti O O Pb O Ti O O Pb O Ti O O Pb O Ti O O Pb O Ti O O Pb O Ti O O Pb O Ti O O Pb O Ti O O Pb O Ti O O Pb O Ti O O Pb O Ti O O Pb O Ti O O Pb O Ti O O Pb O Ti O O Pb O Ti O O Pb O Ti O O Pb O Ti O O Pb O Ti O O Pb O Ti O O Pb O Ti O O Pb O Ti O O Pb O Ti O O Pb O Ti O O Pb O Ti O O Pb O Ti O O Pb O Ti O O", "substrate_atoms": 48, "positions_from_the_learned_potential_A": [[6.21, 6.43, 6.61], [2.46, 4.4, 6.61], [6.33, 2.16, 6.61], [3.75, 6.5, 8.37], [7.5, 4.33, 8.36], [5.04, 4.4, 10.12], [1.29, 6.43, 10.12], [1.17, 2.17, 10.12], [2.47, 4.27, 13.57], [6.22, 2.23, 13.57], [2.58, 0.01, 13.57], [7.51, 4.33, 15.32], [3.75, 2.17, 15.33], [1.28, 2.23, 17.08], [5.05, 4.27, 17.08], [1.18, 6.5, 17.08], [6.25, 2.11, 20.56], [2.5, 0.08, 20.56], [2.6, 4.33, 20.53], [3.79, 2.2, 22.29], [0.03, 12.99, 22.28], [5.05, 0.1, 24.05], [1.29, 2.1, 24.02], [5.03, 4.42, 23.98], [2.46, 12.93, 6.61], [6.22, 10.9, 6.61], [2.58, 8.66, 6.61], [7.5, 13.0, 8.37], [3.75, 10.83, 8.36], [1.29, 10.9, 10.12], [5.04, 12.93, 10.12], [4.93, 8.67, 10.12], [6.22, 10.77, 13.57], [2.46, 8.73, 13.57], [6.33, 6.51, 13.57], [3.75, 10.84, 15.32], [0.0, 8.67, 15.33], [5.04, 8.74, 17.08], [1.29, 10.78, 17.08], [4.93, 13.0, 17.08], [2.46, 8.6, 20.47], [6.2, 6.59, 20.47], [6.33, 10.86, 20.52], [0.0, 8.66, 22.22], [3.76, 6.54, 22.24], [1.25, 6.46, 23.91], [5.02, 8.73, 23.94], [1.27, 10.78, 23.94], [3.19, 3.61, 44.59], [5.07, 0.69, 44.58], [5.07, 1.12, 42.73], [5.07, 2.89, 42.76], [3.19, 0.63, 42.69], [3.19, 3.46, 40.72], [5.07, 0.72, 40.73], [5.07, 1.12, 38.79], [5.07, 2.86, 38.79], [3.19, 0.66, 38.79], [3.19, 3.46, 36.83], [5.07, 0.72, 36.83], [5.07, 1.12, 34.87], [5.07, 2.86, 34.87], [3.19, 0.66, 34.87], [3.19, 3.46, 32.91], [5.07, 0.72, 32.91], [5.07, 1.12, 30.97], [5.07, 2.87, 30.97], [3.2, 0.68, 30.96], [3.19, 3.39, 28.88], [5.07, 0.78, 28.98], [5.07, 1.13, 27.15], [5.07, 2.87, 27.14], [3.19, 0.75, 26.93], [3.19, 12.28, 44.59], [5.07, 9.36, 44.58], [5.07, 9.79, 42.73], [5.07, 11.56, 42.76], [3.19, 9.3, 42.69], [3.19, 12.13, 40.72], [5.07, 9.39, 40.73], [5.07, 9.79, 38.79], [5.07, 11.53, 38.79], [3.19, 9.33, 38.79], [3.19, 12.13, 36.83], [5.07, 9.39, 36.83], [5.07, 9.79, 34.87], [5.07, 11.53, 34.87], [3.19, 9.33, 34.87], [3.19, 12.13, 32.91], [5.07, 9.39, 32.91], [5.07, 9.79, 30.97], [5.07, 11.54, 30.97], [3.19, 9.35, 30.96], [3.2, 12.06, 28.86], [5.06, 9.44, 28.99], [5.07, 9.78, 27.16], [5.07, 11.52, 27.14], [3.18, 9.41, 26.92], [3.19, 7.95, 44.59], [5.07, 5.03, 44.58], [5.07, 5.46, 42.73], [5.07, 7.22, 42.76], [3.19, 4.97, 42.69], [3.19, 7.8, 40.72], [5.07, 5.05, 40.73], [5.07, 5.45, 38.79], [5.07, 7.19, 38.79], [3.19, 4.99, 38.79], [3.19, 7.79, 36.83], [5.07, 5.05, 36.83], [5.07, 5.45, 34.87], [5.07, 7.19, 34.87], [3.19, 4.99, 34.87], [3.19, 7.79, 32.91], [5.07, 5.05, 32.91], [5.07, 5.46, 30.97], [5.07, 7.2, 30.98], [3.19, 5.01, 30.96], [3.19, 7.72, 28.86], [5.07, 5.11, 28.99], [5.06, 5.44, 27.16], [5.06, 7.18, 27.15], [3.17, 5.08, 26.93], [6.95, 3.61, 44.59], [1.31, 0.69, 44.58], [1.31, 1.12, 42.73], [1.31, 2.89, 42.76], [6.95, 0.63, 42.69], [6.95, 3.46, 40.72], [1.31, 0.72, 40.73], [1.31, 1.12, 38.79], [1.32, 2.86, 38.79], [6.95, 0.66, 38.79], [6.94, 3.46, 36.83], [1.31, 0.72, 36.83], [1.31, 1.12, 34.87], [1.32, 2.86, 34.87], [6.95, 0.66, 34.87], [6.94, 3.46, 32.91], [1.31, 0.72, 32.91], [1.31, 1.11, 30.97], [1.32, 2.86, 30.96], [6.95, 0.68, 30.96], [6.94, 3.39, 28.88], [1.32, 0.76, 29.01], [1.32, 1.15, 27.19], [1.32, 2.9, 27.26], [6.97, 0.75, 26.94], [6.95, 12.28, 44.59], [1.31, 9.36, 44.58], [1.31, 9.79, 42.73], [1.31, 11.56, 42.76], [6.95, 9.3, 42.69], [6.95, 12.13, 40.72], [1.31, 9.39, 40.73], [1.31, 9.79, 38.79], [1.32, 11.53, 38.79], [6.95, 9.33, 38.79], [6.94, 12.13, 36.83], [1.31, 9.39, 36.83], [1.31, 9.79, 34.87], [1.32, 11.53, 34.87], [6.95, 9.33, 34.87], [6.94, 12.13, 32.91], [1.31, 9.39, 32.91], [1.31, 9.79, 30.97], [1.31, 11.54, 30.96], [6.94, 9.35, 30.96], [6.95, 12.07, 28.86], [1.31, 9.43, 29.01], [1.31, 9.81, 27.19], [1.32, 11.56, 27.24], [6.96, 9.41, 26.92], [6.95, 7.95, 44.59], [1.31, 5.03, 44.58], [1.31, 5.46, 42.73], [1.31, 7.22, 42.76], [6.95, 4.97, 42.69], [6.95, 7.8, 40.72], [1.31, 5.05, 40.73], [1.31, 5.45, 38.79], [1.32, 7.19, 38.79], [6.95, 4.99, 38.79], [6.94, 7.79, 36.83], [1.31, 5.05, 36.83], [1.31, 5.45, 34.87], [1.32, 7.19, 34.87], [6.95, 4.99, 34.87], [6.94, 7.79, 32.91], [1.31, 5.05, 32.91], [1.31, 5.46, 30.98], [1.31, 7.2, 30.96], [6.94, 5.01, 30.97], [6.94, 7.72, 28.86], [1.31, 5.09, 29.02], [1.31, 5.47, 27.2], [1.31, 7.22, 27.26], [6.96, 5.08, 26.93]], "relaxed_positions_A": [[6.21, 6.43, 6.61], [2.46, 4.4, 6.61], [6.33, 2.16, 6.61], [3.75, 6.5, 8.37], [7.5, 4.33, 8.36], [5.04, 4.4, 10.12], [1.29, 6.43, 10.12], [1.17, 2.17, 10.12], [2.47, 4.27, 13.57], [6.22, 2.23, 13.57], [2.58, 0.01, 13.57], [7.51, 4.33, 15.32], [3.75, 2.17, 15.33], [1.28, 2.23, 17.08], [5.05, 4.27, 17.08], [1.18, 6.5, 17.08], [6.24, 2.11, 20.52], [2.49, 0.08, 20.53], [2.59, 4.33, 20.5], [3.77, 2.19, 22.27], [0.02, 13.01, 22.27], [5.04, 0.08, 24.03], [1.29, 2.13, 24.01], [5.02, 4.39, 23.96], [2.46, 12.93, 6.61], [6.22, 10.9, 6.61], [2.58, 8.66, 6.61], [7.5, 13.0, 8.37], [3.75, 10.83, 8.36], [1.29, 10.9, 10.12], [5.04, 12.93, 10.12], [4.93, 8.67, 10.12], [6.22, 10.77, 13.57], [2.46, 8.73, 13.57], [6.33, 6.51, 13.57], [3.75, 10.84, 15.32], [0.0, 8.67, 15.33], [5.04, 8.74, 17.08], [1.29, 10.78, 17.08], [4.93, 13.0, 17.08], [2.47, 8.6, 20.46], [6.21, 6.59, 20.46], [6.33, 10.87, 20.5], [0.01, 8.67, 22.21], [3.76, 6.53, 22.23], [1.27, 6.53, 23.93], [5.04, 8.67, 23.95], [1.27, 10.81, 23.94], [3.19, 3.62, 44.6], [5.07, 0.7, 44.59], [5.07, 1.13, 42.74], [5.07, 2.9, 42.77], [3.19, 0.64, 42.7], [3.19, 3.47, 40.73], [5.07, 0.73, 40.74], [5.07, 1.13, 38.8], [5.07, 2.87, 38.8], [3.19, 0.67, 38.8], [3.19, 3.47, 36.84], [5.07, 0.73, 36.84], [5.07, 1.13, 34.88], [5.07, 2.87, 34.88], [3.19, 0.67, 34.88], [3.19, 3.47, 32.92], [5.07, 0.73, 32.92], [5.07, 1.12, 30.99], [5.07, 2.88, 30.98], [3.19, 0.69, 30.96], [3.19, 3.38, 28.9], [5.07, 0.78, 28.99], [5.07, 1.12, 27.17], [5.07, 2.86, 27.16], [3.18, 0.74, 26.94], [3.19, 12.29, 44.6], [5.07, 9.37, 44.59], [5.07, 9.8, 42.74], [5.07, 11.57, 42.77], [3.19, 9.31, 42.7], [3.19, 12.14, 40.73], [5.07, 9.4, 40.74], [5.07, 9.8, 38.8], [5.07, 11.54, 38.8], [3.19, 9.34, 38.8], [3.19, 12.14, 36.84], [5.07, 9.4, 36.84], [5.07, 9.8, 34.88], [5.07, 11.54, 34.88], [3.19, 9.34, 34.88], [3.19, 12.14, 32.92], [5.07, 9.4, 32.92], [5.07, 9.8, 30.99], [5.07, 11.55, 30.97], [3.19, 9.36, 30.96], [3.19, 12.06, 28.88], [5.06, 9.45, 29.0], [5.06, 9.78, 27.18], [5.07, 11.52, 27.16], [3.18, 9.4, 26.92], [3.19, 7.96, 44.6], [5.07, 5.04, 44.59], [5.07, 5.47, 42.74], [5.07, 7.23, 42.77], [3.19, 4.98, 42.7], [3.19, 7.81, 40.73], [5.07, 5.06, 40.74], [5.07, 5.46, 38.8], [5.07, 7.2, 38.8], [3.19, 5.0, 38.8], [3.19, 7.81, 36.84], [5.07, 5.06, 36.84], [5.07, 5.46, 34.88], [5.07, 7.2, 34.88], [3.19, 5.0, 34.88], [3.19, 7.81, 32.92], [5.07, 5.06, 32.92], [5.07, 5.46, 30.99], [5.07, 7.21, 30.97], [3.19, 5.03, 30.96], [3.19, 7.71, 28.89], [5.07, 5.1, 29.0], [5.06, 5.44, 27.18], [5.06, 7.18, 27.17], [3.17, 5.07, 26.94], [6.94, 3.62, 44.6], [1.31, 0.7, 44.59], [1.31, 1.13, 42.74], [1.31, 2.9, 42.77], [6.94, 0.64, 42.7], [6.95, 3.47, 40.73], [1.31, 0.73, 40.74], [1.31, 1.13, 38.8], [1.31, 2.87, 38.8], [6.94, 0.67, 38.8], [6.94, 3.47, 36.84], [1.31, 0.73, 36.84], [1.31, 1.13, 34.88], [1.31, 2.87, 34.88], [6.94, 0.67, 34.88], [6.94, 3.47, 32.92], [1.31, 0.73, 32.92], [1.31, 1.12, 30.99], [1.31, 2.87, 30.96], [6.94, 0.69, 30.96], [6.94, 3.38, 28.9], [1.32, 0.76, 29.02], [1.32, 1.13, 27.2], [1.31, 2.88, 27.25], [6.96, 0.74, 26.94], [6.94, 12.29, 44.6], [1.31, 9.37, 44.59], [1.31, 9.8, 42.74], [1.31, 11.57, 42.77], [6.94, 9.31, 42.7], [6.95, 12.14, 40.73], [1.31, 9.4, 40.74], [1.31, 9.8, 38.8], [1.31, 11.54, 38.8], [6.94, 9.34, 38.8], [6.94, 12.14, 36.84], [1.31, 9.4, 36.84], [1.31, 9.8, 34.88], [1.31, 11.54, 34.88], [6.94, 9.34, 34.88], [6.94, 12.14, 32.92], [1.31, 9.4, 32.92], [1.31, 9.8, 30.99], [1.31, 11.55, 30.96], [6.94, 9.36, 30.96], [6.94, 12.06, 28.88], [1.31, 9.43, 29.02], [1.31, 9.79, 27.2], [1.32, 11.54, 27.24], [6.95, 9.4, 26.93], [6.94, 7.96, 44.6], [1.31, 5.04, 44.59], [1.31, 5.47, 42.74], [1.31, 7.23, 42.77], [6.94, 4.98, 42.7], [6.95, 7.81, 40.73], [1.31, 5.06, 40.74], [1.31, 5.46, 38.8], [1.31, 7.2, 38.8], [6.94, 5.0, 38.8], [6.94, 7.81, 36.84], [1.31, 5.06, 36.84], [1.31, 5.46, 34.88], [1.31, 7.2, 34.88], [6.94, 5.0, 34.88], [6.94, 7.81, 32.92], [1.31, 5.06, 32.92], [1.31, 5.46, 31.0], [1.31, 7.21, 30.96], [6.94, 5.02, 30.97], [6.94, 7.72, 28.89], [1.31, 5.09, 29.02], [1.31, 5.45, 27.21], [1.31, 7.2, 27.25], [6.95, 5.07, 26.92]], "largest_force_eV_per_A": 0.054}, "notes_on_the_results": {"warnings": ["In the slab of PbTiO₃, the elements' potentials have shifted from the bulk's by amounts that differ by 0.39 eV, and their mean places its edges."]}, "run_times": ["structure search with the learned potential PET-MAD and D3 (198 atoms): 408 s on 16 vCPUs (AMD EPYC).", "r²SCAN+rVV10 potentials and edges of a bulk crystal in our DFT code, 2 runs (5 to 8 atoms): 4 to 7 s each on 16 vCPUs (AMD EPYC).", "HSE06 band edges of a bulk crystal in our DFT code, 2 runs (5 to 8 atoms): 10 to 19 s each on 16 vCPUs (AMD EPYC, Intel Xeon).", "r²SCAN+rVV10 relaxation of a slab in our DFT code, 5 runs (48 to 198 atoms): 58 to 722 s each on 16 vCPUs (Intel Xeon).", "r²SCAN+rVV10 single point of a slab in our DFT code, 5 runs (48 to 198 atoms): 53 to 574 s each on 16 vCPUs (Intel Xeon)."]}